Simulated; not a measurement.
{"series": "Reactions of InF3 in the gas: exchange at In–F", "what_changes": "the other molecule", "about": "These values are gathered from the members' own records, and the series may have further members that aren't given here. A pair of members is compared in the methods that have both. The methods disagree on it if two put it in opposite orders, each by more than any stated margin, and it's otherwise too close to tell if one is within that margin. Signs are counted likewise. A percentage is null where the mean size is within the margin. Agreement between methods doesn't show that they're right.", "quantities": [{"quantity": "the reaction's enthalpy at 298 K, in kJ/mol", "methods_and_checks": ["Single points in def2-TZVPD in PySCF, on ωB97X-D3(BJ) structures (or in a few cases ωB97X-V's) that the learned potential OrbMol-v2 proposed, with harmonic thermal terms. Each is one reaction of free molecules in the gas, which was listed by rule, and the pair may react faster in another way. Against measurements on small molecules, ωB97M-V missed three of our five marks. Its reaction enthalpies are off by 7 kJ/mol on average (8%) in 27 cases with no transition metal, which passed, and by 20 (24%) in 14 with one, which missed. Its 16 rates of abstraction are off threefold on average, which passed. Its 12 other rates are off twentyfold, and their changes between like cases by 106%, which missed. The worst are its only two of transition metals: Ti(NMe2)4 with NH3 is ten million times too slow, for no known reason, and Fe(CO)4 with H2, which changes spin, 20,000 times too fast. Its 20 activation energies are off by 7 kJ/mol (42%), which missed. In that order CCSD(T), which lacks that Ti case, is off by 6%, 16%, elevenfold, eightfold and 21%. Four more cases have no calculated rate. Nearly all the rates are of silanes and germanes, and none is of Mo, W, Ru, Rh or Ir, nor of an exchange between centres, a silylation, an addition to an oxo or a transfer of O."], "members": [{"member": "InF3 + (CH3)2NNH2 → In(CH3N(CH3)NH)F2 + HF", "note": "Its own record has doubts.", "ωB97M-V": 14.3, "PW6B95-D3(BJ)": 5.5, "PBE0-D3(BJ)": 3.9, "r²SCAN-D4": 3.1}, {"member": "InF3 + (CH3)3CNH2 → In((CH3)3CNH)F2 + HF", "note": "Its own record has doubts.", "ωB97M-V": 17.4, "PW6B95-D3(BJ)": 15.6, "PBE0-D3(BJ)": 13.4, "r²SCAN-D4": 19.7}, {"member": "InF3 + Al(C2H5)3 → In(C2H5)F2 + Al(C2H5)2F", "note": "Its own record has doubts.", "ωB97M-V": -170.5, "PW6B95-D3(BJ)": -174.8, "PBE0-D3(BJ)": -170.8, "r²SCAN-D4": -171.7}, {"member": "InF3 + Al(CH3)2Cl → InClF2 + Al(CH3)2F", "note": "Its own record has doubts.", "ωB97M-V": -83.9, "PW6B95-D3(BJ)": -85.7, "PBE0-D3(BJ)": -82.7, "r²SCAN-D4": -82.0}, {"member": "InF3 + Al(CH3)3 → In(CH3)F2 + Al(CH3)2F", "note": "Its own record has doubts.", "ωB97M-V": -168.1, "PW6B95-D3(BJ)": -170.9, "PBE0-D3(BJ)": -167.0, "r²SCAN-D4": -166.8}, {"member": "InF3 + Al(N(CH3)2)3 → In(N(CH3)2)F2 + Al(N(CH3)2)2F", "note": "Its own record has doubts.", "ωB97M-V": -74.0, "PW6B95-D3(BJ)": -74.9, "PBE0-D3(BJ)": -74.9, "r²SCAN-D4": -73.6}, {"member": "InF3 + AlCl3 → InClF2 + AlCl2F", "note": "Its own record has doubts.", "ωB97M-V": -84.6, "PW6B95-D3(BJ)": -85.8, "PBE0-D3(BJ)": -83.4, "r²SCAN-D4": -83.4}, {"member": "InF3 + AlH(CH3)2 → InHF2 + Al(CH3)2F", "note": "Its own record has doubts.", "ωB97M-V": -182.3, "PW6B95-D3(BJ)": -181.9, "PBE0-D3(BJ)": -179.8, "r²SCAN-D4": -181.7}, {"member": "InF3 + AlH3 → InHF2 + AlH2F", "note": "Its own record has doubts.", "ωB97M-V": -174.1, "PW6B95-D3(BJ)": -173.5, "PBE0-D3(BJ)": -171.4, "r²SCAN-D4": -173.3}, {"member": "InF3 + AlI3 → InF2I + AlFI2", "note": "Its own record has doubts.", "ωB97M-V": -129.5, "PW6B95-D3(BJ)": -129.0, "PBE0-D3(BJ)": -124.6, "r²SCAN-D4": -129.6}, {"member": "InF3 + BBr3 → InBrF2 + BBr2F", "ωB97M-V": -152.9, "PW6B95-D3(BJ)": -153.5, "PBE0-D3(BJ)": -150.0, "r²SCAN-D4": -150.3}, {"member": "InF3 + BCl3 → InClF2 + BCl2F", "ωB97M-V": -122.3, "PW6B95-D3(BJ)": -123.4, "PBE0-D3(BJ)": -120.5, "r²SCAN-D4": -120.0}, {"member": "InF3 + BH3 → InHF2 + BH2F", "note": "Its own record has doubts.", "ωB97M-V": -136.0, "PW6B95-D3(BJ)": -139.0, "PBE0-D3(BJ)": -137.6, "r²SCAN-D4": -134.4}, {"member": "InF3 + CH3C(O)OH → In(CH3C(O)O)F2 + HF", "note": "Its own record has doubts.", "ωB97M-V": -70.1, "PW6B95-D3(BJ)": -69.8, "PBE0-D3(BJ)": -68.8, "r²SCAN-D4": -69.9}, {"member": "InF3 + CH3CH(CH3)OH → In(CH3CH(CH3)O)F2 + HF", "note": "Its own record has doubts.", "ωB97M-V": 12.1, "PW6B95-D3(BJ)": 9.3, "PBE0-D3(BJ)": 9.6, "r²SCAN-D4": 9.7}, {"member": "InF3 + CH3CH2OH → In(CH3CH2O)F2 + HF", "note": "Its own record has doubts.", "ωB97M-V": 18.0, "PW6B95-D3(BJ)": 16.1, "PBE0-D3(BJ)": 15.2, "r²SCAN-D4": 16.0}, {"member": "InF3 + CH3OH → In(CH3O)F2 + HF", "ωB97M-V": 24.8, "PW6B95-D3(BJ)": 23.7, "PBE0-D3(BJ)": 22.3, "r²SCAN-D4": 23.9}, {"member": "InF3 + CH3SH → In(CH3S)F2 + HF", "note": "Its own record has doubts.", "ωB97M-V": -44.2, "PW6B95-D3(BJ)": -49.1, "PBE0-D3(BJ)": -53.3, "r²SCAN-D4": -44.7}, {"member": "InF3 + Ga(CH3)3 → In(CH3)F2 + Ga(CH3)2F", "note": "Its own record has doubts.", "ωB97M-V": -97.7, "PW6B95-D3(BJ)": -102.2, "PBE0-D3(BJ)": -98.8, "r²SCAN-D4": -98.5}, {"member": "InF3 + GeH4 → InHF2 + GeH3F", "ωB97M-V": -40.4, "PW6B95-D3(BJ)": -40.3, "PBE0-D3(BJ)": -38.2, "r²SCAN-D4": -36.5}, {"member": "InF3 + H2O2 → In(OOH)F2 + HF", "ωB97M-V": 23.1, "PW6B95-D3(BJ)": 22.9, "PBE0-D3(BJ)": 24.7, "r²SCAN-D4": 19.7}, {"member": "InF3 + HBr → InBrF2 + HF", "ωB97M-V": -79.2, "PW6B95-D3(BJ)": -83.2, "PBE0-D3(BJ)": -85.8, "r²SCAN-D4": -76.9}, {"member": "InF3 + HCOOH → In(HCOO)F2 + HF", "note": "Its own record has doubts.", "ωB97M-V": -63.1, "PW6B95-D3(BJ)": -62.8, "PBE0-D3(BJ)": -61.9, "r²SCAN-D4": -63.3}, {"member": "InF3 + HCl → InClF2 + HF", "ωB97M-V": -59.2, "PW6B95-D3(BJ)": -61.8, "PBE0-D3(BJ)": -64.3, "r²SCAN-D4": -56.7}, {"member": "InF3 + HI → InF2I + HF", "ωB97M-V": -92.7, "PW6B95-D3(BJ)": -98.7, "PBE0-D3(BJ)": -101.5, "r²SCAN-D4": -91.6}, {"member": "InF3 + HN(CH3)2 → In(N(CH3)2)F2 + HF", "note": "Its own record has doubts.", "ωB97M-V": 28.6, "PW6B95-D3(BJ)": 28.5, "PBE0-D3(BJ)": 25.1, "r²SCAN-D4": 32.6}, {"member": "InF3 + In(CH3)3 → In(CH3)F2 + In(CH3)2F", "note": "Its own record has doubts.", "ωB97M-V": -86.1, "PW6B95-D3(BJ)": -91.3, "PBE0-D3(BJ)": -88.4, "r²SCAN-D4": -90.7}, {"member": "InF3 + N2H4 → In(NH2NH)F2 + HF", "note": "Its own record has doubts.", "ωB97M-V": 30.4, "PW6B95-D3(BJ)": 30.5, "PBE0-D3(BJ)": 26.9, "r²SCAN-D4": 34.2}, {"member": "InF3 + PH3 → In(PH2)F2 + HF", "ωB97M-V": -33.0, "PW6B95-D3(BJ)": -38.6, "PBE0-D3(BJ)": -44.4, "r²SCAN-D4": -32.8}, {"member": "InF3 + Si(CH3)3(N(CH3)2) → In(N(CH3)2)F2 + SiF(CH3)3", "note": "Its own record has doubts.", "ωB97M-V": -67.6, "PW6B95-D3(BJ)": -70.8, "PBE0-D3(BJ)": -67.3, "r²SCAN-D4": -69.5}, {"member": "InF3 + Si2Cl6 → In(SiCl3)F2 + SiCl3F", "ωB97M-V": -148.4, "PW6B95-D3(BJ)": -145.6, "PBE0-D3(BJ)": -138.2, "r²SCAN-D4": -145.1}, {"member": "InF3 + Si2H6 → In(SiH3)F2 + SiH3F", "ωB97M-V": -151.3, "PW6B95-D3(BJ)": -149.6, "PBE0-D3(BJ)": -141.8, "r²SCAN-D4": -143.8}, {"member": "InF3 + Si2H6 → InHF2 + SiH3SiH2F", "note": "Its own record has doubts.", "ωB97M-V": -103.5, "PW6B95-D3(BJ)": -101.9, "PBE0-D3(BJ)": -99.1, "r²SCAN-D4": -99.3}, {"member": "InF3 + SiCl(CH3)3 → InClF2 + SiF(CH3)3", "note": "Its own record has doubts.", "ωB97M-V": -100.4, "PW6B95-D3(BJ)": -102.2, "PBE0-D3(BJ)": -97.6, "r²SCAN-D4": -99.8}, {"member": "InF3 + SiCl4 → InClF2 + SiCl3F", "note": "Its own record has doubts.", "ωB97M-V": -112.7, "PW6B95-D3(BJ)": -113.1, "PBE0-D3(BJ)": -109.5, "r²SCAN-D4": -112.8}, {"member": "InF3 + SiH(CH3)3 → InHF2 + SiF(CH3)3", "note": "Its own record has doubts.", "ωB97M-V": -142.2, "PW6B95-D3(BJ)": -139.4, "PBE0-D3(BJ)": -137.2, "r²SCAN-D4": -139.6}, {"member": "InF3 + SiH2Cl2 → In(SiHCl2)F2 + HF", "ωB97M-V": -2.3, "PW6B95-D3(BJ)": -9.4, "PBE0-D3(BJ)": -16.5, "r²SCAN-D4": -2.5}, {"member": "InF3 + SiH2Cl2 → InClF2 + SiH2ClF", "ωB97M-V": -105.3, "PW6B95-D3(BJ)": -106.2, "PBE0-D3(BJ)": -102.4, "r²SCAN-D4": -103.9}, {"member": "InF3 + SiH2Cl2 → InHF2 + SiHCl2F", "note": "Its own record has doubts.", "ωB97M-V": -131.5, "PW6B95-D3(BJ)": -128.5, "PBE0-D3(BJ)": -126.5, "r²SCAN-D4": -129.9}, {"member": "InF3 + SiH2I2 → InF2I + SiH2FI", "ωB97M-V": -150.6, "PW6B95-D3(BJ)": -150.8, "PBE0-D3(BJ)": -144.7, "r²SCAN-D4": -149.4}, {"member": "InF3 + SiH3N(CH3)2 → In(N(CH3)2)F2 + SiH3F", "ωB97M-V": -49.2, "PW6B95-D3(BJ)": -50.5, "PBE0-D3(BJ)": -47.6, "r²SCAN-D4": -48.6}, {"member": "InF3 + SiH4 → In(SiH3)F2 + HF", "ωB97M-V": -20.2, "PW6B95-D3(BJ)": -25.7, "PBE0-D3(BJ)": -33.4, "r²SCAN-D4": -19.4}, {"member": "InF3 + SiHCl3 → In(SiCl3)F2 + HF", "ωB97M-V": 0.1, "PW6B95-D3(BJ)": -7.3, "PBE0-D3(BJ)": -14.0, "r²SCAN-D4": 0.3}, {"member": "InF3 + SnCl4 → InClF2 + SnCl3F", "note": "Its own record has doubts.", "ωB97M-V": -30.2, "PW6B95-D3(BJ)": -30.2, "PBE0-D3(BJ)": -28.9, "r²SCAN-D4": -31.5}, {"member": "InF3 + TiCl4 → InClF2 + TiCl3F", "note": "Its own record has doubts.", "ωB97M-V": -88.3, "PW6B95-D3(BJ)": -83.2, "PBE0-D3(BJ)": -84.8, "r²SCAN-D4": -84.5}, {"member": "InF3 + Zn(C2H5)2 → In(C2H5)F2 + Zn(C2H5)F", "note": "Its own record has doubts.", "ωB97M-V": -84.4, "PW6B95-D3(BJ)": -88.8, "PBE0-D3(BJ)": -86.9, "r²SCAN-D4": -85.7}], "agreement": {"margin": 4.0, "all methods": {"on_each_member's_sign": {"agree": 43, "disagree": 0, "too_close_to_tell": 3}, "on_each_pair's_order": {"agree": 972, "disagree": 3, "too_close_to_tell": 60}}, "PW6B95-D3(BJ) against ωB97M-V": {"on_each_member's_sign": {"agree": 44, "disagree": 0, "too_close_to_tell": 2}, "on_each_pair's_order": {"agree": 988, "disagree": 0, "too_close_to_tell": 47}, "mean_difference": -1.7, "mean_absolute_difference_as_percent_of_the_mean_size": 3.1, "mean_absolute_difference_in_changes_between_members_as_percent_of_their_mean_size": 4.6}, "PBE0-D3(BJ) against ωB97M-V": {"on_each_member's_sign": {"agree": 43, "disagree": 0, "too_close_to_tell": 3}, "on_each_pair's_order": {"agree": 979, "disagree": 3, "too_close_to_tell": 53}, "mean_difference": -0.874, "mean_absolute_difference_as_percent_of_the_mean_size": 5.3, "mean_absolute_difference_in_changes_between_members_as_percent_of_their_mean_size": 8.7}, "r²SCAN-D4 against ωB97M-V": {"on_each_member's_sign": {"agree": 43, "disagree": 0, "too_close_to_tell": 3}, "on_each_pair's_order": {"agree": 993, "disagree": 0, "too_close_to_tell": 42}, "mean_difference": 0.624, "mean_absolute_difference_as_percent_of_the_mean_size": 2.4, "mean_absolute_difference_in_changes_between_members_as_percent_of_their_mean_size": 4.0}}}, {"quantity": "the enthalpy of the fastest path's highest saddle over the free reactants at 298 K, in kJ/mol", "methods_and_checks": ["Single points in def2-TZVPD in PySCF, on ωB97X-D3(BJ) structures (or in a few cases ωB97X-V's) that the learned potential OrbMol-v2 proposed, with harmonic thermal terms. Each is one reaction of free molecules in the gas, which was listed by rule, and the pair may react faster in another way. Against measurements on small molecules, ωB97M-V missed three of our five marks. Its reaction enthalpies are off by 7 kJ/mol on average (8%) in 27 cases with no transition metal, which passed, and by 20 (24%) in 14 with one, which missed. Its 16 rates of abstraction are off threefold on average, which passed. Its 12 other rates are off twentyfold, and their changes between like cases by 106%, which missed. The worst are its only two of transition metals: Ti(NMe2)4 with NH3 is ten million times too slow, for no known reason, and Fe(CO)4 with H2, which changes spin, 20,000 times too fast. Its 20 activation energies are off by 7 kJ/mol (42%), which missed. In that order CCSD(T), which lacks that Ti case, is off by 6%, 16%, elevenfold, eightfold and 21%. Four more cases have no calculated rate. Nearly all the rates are of silanes and germanes, and none is of Mo, W, Ru, Rh or Ir, nor of an exchange between centres, a silylation, an addition to an oxo or a transfer of O."], "members": [{"member": "InF3 + BH3 → InHF2 + BH2F", "note": "Its own record has doubts.", "ωB97M-V": -128.8, "PW6B95-D3(BJ)": -135.0, "PBE0-D3(BJ)": -136.5, "r²SCAN-D4": -137.0}, {"member": "InF3 + CH3C(O)OH → In(CH3C(O)O)F2 + HF", "note": "Its own record has doubts.", "ωB97M-V": -98.2, "PW6B95-D3(BJ)": -93.2, "PBE0-D3(BJ)": -94.9, "r²SCAN-D4": -104.0}, {"member": "InF3 + CH3SH → In(CH3S)F2 + HF", "note": "Its own record has doubts.", "ωB97M-V": -65.1, "PW6B95-D3(BJ)": -66.7, "PBE0-D3(BJ)": -77.9, "r²SCAN-D4": -84.0}, {"member": "InF3 + GeH4 → InHF2 + GeH3F", "ωB97M-V": 9.4, "PW6B95-D3(BJ)": 7.0, "PBE0-D3(BJ)": 7.5, "r²SCAN-D4": 4.3}, {"member": "InF3 + HCOOH → In(HCOO)F2 + HF", "note": "Its own record has doubts.", "ωB97M-V": -93.2, "PW6B95-D3(BJ)": -88.4, "PBE0-D3(BJ)": -89.8, "r²SCAN-D4": -98.9}, {"member": "InF3 + PH3 → In(PH2)F2 + HF", "ωB97M-V": 9.0, "PW6B95-D3(BJ)": 5.6, "PBE0-D3(BJ)": -8.9, "r²SCAN-D4": -11.3}, {"member": "InF3 + Si(CH3)3(N(CH3)2) → In(N(CH3)2)F2 + SiF(CH3)3", "note": "Its own record has doubts.", "ωB97M-V": -66.5, "PW6B95-D3(BJ)": -64.6, "PBE0-D3(BJ)": -58.4, "r²SCAN-D4": -67.0}, {"member": "InF3 + Si2Cl6 → In(SiCl3)F2 + SiCl3F", "ωB97M-V": 3.2, "PW6B95-D3(BJ)": 7.2, "PBE0-D3(BJ)": 15.9, "r²SCAN-D4": 11.3}, {"member": "InF3 + Si2H6 → In(SiH3)F2 + SiH3F", "ωB97M-V": 11.1, "PW6B95-D3(BJ)": 2.7, "PBE0-D3(BJ)": 4.4, "r²SCAN-D4": -0.6}, {"member": "InF3 + Si2H6 → InHF2 + SiH3SiH2F", "note": "Its own record has doubts.", "ωB97M-V": -12.6, "PW6B95-D3(BJ)": -15.7, "PBE0-D3(BJ)": -14.1, "r²SCAN-D4": -17.2}, {"member": "InF3 + SiCl(CH3)3 → InClF2 + SiF(CH3)3", "note": "Its own record has doubts.", "ωB97M-V": -45.1, "PW6B95-D3(BJ)": -42.6, "PBE0-D3(BJ)": -37.7, "r²SCAN-D4": -43.8}, {"member": "InF3 + SiCl4 → InClF2 + SiCl3F", "note": "Its own record has doubts.", "ωB97M-V": -26.8, "PW6B95-D3(BJ)": -25.7, "PBE0-D3(BJ)": -22.0, "r²SCAN-D4": -26.7}, {"member": "InF3 + SiH(CH3)3 → InHF2 + SiF(CH3)3", "note": "Its own record has doubts.", "ωB97M-V": -31.2, "PW6B95-D3(BJ)": -31.8, "PBE0-D3(BJ)": -31.0, "r²SCAN-D4": -35.7}, {"member": "InF3 + SiH2Cl2 → In(SiHCl2)F2 + HF", "ωB97M-V": 87.7, "PW6B95-D3(BJ)": 82.7, "PBE0-D3(BJ)": 71.3, "r²SCAN-D4": 69.4}, {"member": "InF3 + SiH2Cl2 → InHF2 + SiHCl2F", "note": "Its own record has doubts.", "ωB97M-V": -12.1, "PW6B95-D3(BJ)": -14.7, "PBE0-D3(BJ)": -13.0, "r²SCAN-D4": -17.4}, {"member": "InF3 + SiH4 → In(SiH3)F2 + HF", "ωB97M-V": 86.3, "PW6B95-D3(BJ)": 80.2, "PBE0-D3(BJ)": 66.0, "r²SCAN-D4": 62.8}, {"member": "InF3 + SiHCl3 → In(SiCl3)F2 + HF", "ωB97M-V": 85.2, "PW6B95-D3(BJ)": 80.2, "PBE0-D3(BJ)": 69.4, "r²SCAN-D4": 68.5}], "agreement": {"margin": 4.0, "all methods": {"on_each_member's_sign": {"agree": 14, "disagree": 1, "too_close_to_tell": 2}, "on_each_pair's_order": {"agree": 125, "disagree": 3, "too_close_to_tell": 8}}, "PW6B95-D3(BJ) against ωB97M-V": {"on_each_member's_sign": {"agree": 15, "disagree": 0, "too_close_to_tell": 2}, "on_each_pair's_order": {"agree": 125, "disagree": 1, "too_close_to_tell": 10}, "mean_difference": -1.48, "mean_absolute_difference_as_percent_of_the_mean_size": 7.3, "mean_absolute_difference_in_changes_between_members_as_percent_of_their_mean_size": 6.6}, "PBE0-D3(BJ) against ωB97M-V": {"on_each_member's_sign": {"agree": 15, "disagree": 1, "too_close_to_tell": 1}, "on_each_pair's_order": {"agree": 125, "disagree": 3, "too_close_to_tell": 8}, "mean_difference": -3.65, "mean_absolute_difference_as_percent_of_the_mean_size": 16.3, "mean_absolute_difference_in_changes_between_members_as_percent_of_their_mean_size": 16.0}, "r²SCAN-D4 against ωB97M-V": {"on_each_member's_sign": {"agree": 14, "disagree": 1, "too_close_to_tell": 2}, "on_each_pair's_order": {"agree": 125, "disagree": 3, "too_close_to_tell": 8}, "mean_difference": -8.21, "mean_absolute_difference_as_percent_of_the_mean_size": 18.2, "mean_absolute_difference_in_changes_between_members_as_percent_of_their_mean_size": 13.6}}}]}